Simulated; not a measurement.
{"formula": "AgSiP", "space_group": "R3m", "property": "orbital make-up of the electronic states", "method": {"name": "r²SCAN, with Löwdin's projections of the states", "program": "our DFT code", "known_error": "In our tests on 61 crystals, our DFT code and VASP agreed within 0.05 eV on a centre and 1 point on a share nine times in ten, but another choice of orbitals often changes a share by 10 to 60% of itself, and typically moves a centre by 0.1 eV, or by 0.3 for an early metal's d and 0.7 for a metal's p."}, "notes": ["Our DFT code projects the states on free atoms' orbitals, made orthogonal by Löwdin's method, and our own script averages over energy, so counts and shares are approximate.", "A shell's centre is the mean energy of the middle 80% of its filled states, over all its element's atoms, and its marks are the means around their 10% and 90% points. Its count includes its share of the bonds, so a formally empty shell has one too.", "Energies are from the valence-band top, and states are counted down to −12 eV, or −17 for Si 3p and P 3p. A shell may have gaps between its marks, so its centre is a mean and needn't be a level. Weight in a distant band can pull a mark far out, and the centre too.", "The shares of the highest filled and the lowest empty state are means over any states that are degenerate with them. Those within 0.3 eV can differ, since a flatter band nearby can outweigh that state."], "caution": "Some of these results are doubtful; see the notes after them.", "structure": {"cell": {"a": 3.481, "c": 17.728}, "sites": [["Ag", "3a", 0, 0, 0], ["Si", "3a", 0, 0, 0.1365], ["P", "3a", 0, 0, 0.8626]], "relaxed_in": "r²SCAN", "starting_structure": "a guess, made by putting other elements into another crystal's structure, and relaxing or resizing it with learned potentials"}, "values": {"filled_shells": {"Ag 4d": {"electrons_per_atom": 9.8, "centre_eV": -3.55, "lower_mark_eV": -4.5, "upper_mark_eV": -2.7}, "Si 3p": {"electrons_per_atom": 2.6, "centre_eV": null, "lower_mark_eV": null, "upper_mark_eV": -0.5}, "P 3p": {"electrons_per_atom": 3.7, "centre_eV": -3.36, "lower_mark_eV": -7.3, "upper_mark_eV": -0.7}}, "shares_within_0.3_eV_of_the_valence_band_top_percent": {"Si 3p": 30, "P 3p": 28, "Ag 4d": 14, "the rest": 28}, "shares_within_0.3_eV_of_the_conduction_band_bottom_percent": {"Si 3p": 25, "P 3p": 14, "Ag 4d": 2, "the rest": 59}, "shares_of_the_highest_filled_state_percent": {"P 3p": 49, "Si 3p": 35, "the rest": 17}, "shares_of_the_lowest_empty_state_percent": {"Si 3p": 25, "P 3p": 13, "Ag 4d": 1, "the rest": 61}}, "ground_state": {"method": "r²SCAN", "program": "our DFT code", "energy_above_hull_meV_per_atom": 57, "magnetic_order": "none"}, "notes_on_the_results": {"notes": ["Part of Si 3p lies far down, among the s bands, which pull its lower mark down to −10.3 eV, and can pull its centre too, which comes out at −3.53 eV, so neither is given as a value.", "The rest of the states lies in shells that aren't named, such as most elements' outer s, or in no orbital, as between the atoms. At the conduction-band bottom it is so large that the named shells are a poor description. Most metals' empty p shells aren't projected on, so their neighbours' counts and shares take in part of that weight.", "The remaining notes are on the crystal's structure and ground state.", "At its size, the gap in r²SCAN is typically 20 to 40% too narrow, by our tests, and can be under half the real one."]}, "run_times": {"this_property": ["Our DFT code, r²SCAN single point with density of states (3 atoms, 9×9×9 k-mesh, 19×19×19 k-mesh for the density of states): 30 s on 4 vCPUs (AMD EPYC)."]}}